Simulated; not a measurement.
{"formula": "Ba4CaIr3O12", "space_group": "C2/m", "property": "Bader charges", "method": {"name": "r²SCAN, with Bader's analysis of the density", "program": "our DFT code", "known_error": "In our tests on over 100 crystals, our DFT code's and VASP's mean charges of an element differed by 0.01 e in the median, and by about 0.3 e at most, in perchlorates, where our DFT code's match a calculation with all the electrons."}, "notes": ["Sites are numbered by element in the order of the structure's list, and are given only where an element's atoms differ by 0.05 e or more.", "A Bader charge is not an oxidation state: in a salt it's usually smaller, and in an alloy it also counts how the atoms share the space.", "Our own script averages the atoms' charges, and gives any maximum of the density on a bond between two like atoms of a non-metal or metalloid to those atoms.", "Electrons between the atoms, as in an electride, count as an atom's unless the density has a maximum there.", "The values leave out spin–orbit coupling.", "The remaining notes are on the crystal's structure and ground state.", "Without a U, r²SCAN can turn an insulating oxide or halide with moments into a metal.", "The magnetic orders were compared without spin–orbit coupling, which is strong on Ir, and can change which is lowest.", "r²SCAN can give a metal moments that are too large, or that the real one lacks, and can choose the wrong order."], "structure": {"cell": {"a": 10.231, "b": 5.866, "c": 10.557, "beta": 111.73}, "sites": [["Ba", "4i", 0.1289, 0, 0.3817], ["Ba", "4i", 0.2827, 0, 0.8655], ["Ca", "2a", 0, 0, 0], ["Ir", "2d", 0, 0.5, 0.5], ["Ir", "4i", 0.4252, 0, 0.2412], ["O", "4i", 0.2351, 0, 0.1123], ["O", "4i", 0.3761, 0, 0.6113], ["O", "8j", 0.0228, 0.2665, 0.8573], ["O", "8j", 0.1192, 0.2683, 0.6364]], "relaxed_in": "r²SCAN", "starting_structure": "a guess, made by putting other elements into another crystal's structure, and relaxing or resizing it with learned potentials"}, "values": {"mean_charges_e": {"Ba": 1.63, "Ca": 1.56, "Ir": 1.82, "O": -1.13}, "charges_of_unlike_sites_e": {"Ir1": 1.6, "Ir2": 1.93, "O1": -1.16, "O2": -1.1, "O3": -1.16, "O4": -1.09}, "mean_basin_volumes_Å3": {"Ba": 23.2, "Ca": 10.6, "Ir": 11.2, "O": 13.1}}, "ground_state": {"method": "r²SCAN", "program": "our DFT code", "energy_above_hull_meV_per_atom": 2, "magnetic_order": "antiferromagnetic"}, "run_times": {"this_property": ["Our DFT code, r²SCAN single point with Bader charges (40 atoms, 200 k-points, spin-polarised): 3.8 min on 16 vCPUs (AMD EPYC)."]}}